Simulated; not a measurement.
{"formula": "Ti2Te3", "space_group": "P-31c", "property": "Bader charges", "method": {"name": "r²SCAN+rVV10, with Bader's analysis of the density", "program": "our DFT code", "known_error": "In our tests on over 100 crystals, our DFT code's and VASP's mean charges of an element differed by 0.01 e in the median, and by about 0.3 e at most, in perchlorates, where our DFT code's match a calculation with all the electrons."}, "notes": ["Sites are numbered by element in the order of the structure's list, and are given only where an element's atoms differ by 0.05 e or more.", "A Bader charge is not an oxidation state: in a salt it's usually smaller, and in an alloy it also counts how the atoms share the space.", "Our own script averages the atoms' charges, and gives any maximum of the density on a bond between two like atoms of a non-metal or metalloid to those atoms.", "Electrons between the atoms, as in an electride, count as an atom's unless the density has a maximum there.", "The values leave out spin–orbit coupling.", "The remaining notes are on the crystal's structure and ground state.", "r²SCAN+rVV10 can give a metal moments that are too large, or that the real one lacks, and can choose the wrong order."], "caution": "The crystal's structure or ground state is in some doubt; see the notes after the results.", "structure": {"cell": {"a": 6.793, "c": 12.579}, "sites": [["Ti", "2b", 0, 0, 0], ["Ti", "2c", "1/3", "2/3", 0.25], ["Ti", "4f", "1/3", "2/3", 0.0096], ["Te", "12i", 0.011, 0.3362, 0.6302]], "relaxed_in": "r²SCAN+rVV10", "starting_structure": "a guess, made by putting other elements into another crystal's structure, and relaxing or resizing it with learned potentials"}, "values": {"mean_charges_e": {"Ti": 1.38, "Te": -0.92}, "charges_of_unlike_sites_e": {"Ti1": 1.4, "Ti2": 1.32, "Ti3": 1.4}, "mean_basin_volumes_Å3": {"Ti": 11.5, "Te": 34.2}}, "ground_state": {"method": "r²SCAN+rVV10", "program": "our DFT code", "energy_above_hull_meV_per_atom": 4, "magnetic_order": "ferromagnetic", "kind_of_order_is_decided_in_this_method": false}, "notes_on_the_results": {"notes": ["The remaining notes are on the crystal's structure and ground state.", "The magnetic order is undecided, since the lowest states are too close to rank with confidence."]}, "run_times": {"this_property": ["Our DFT code, r²SCAN+rVV10 single point with Bader charges (20 atoms, 256 k-points, spin-polarised): 2.2 min on 16 vCPUs (Intel Xeon)."]}}